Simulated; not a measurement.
{"material": "amorphous Al₄₇Y₄₁Si₁₂ oxide", "family": "silicate, aluminate and oxynitride glasses", "design": {"Al": 47, "Mg": 0, "Sr": 0, "La": 0, "Y": 41, "Sc": 0, "Ta": 0, "Ti": 0, "nitrogen": 0}, "nominal_atomic_percent": {"Al": 18.36, "Y": 16.02, "Si": 4.69, "O": 60.94}, "method": "One small cell of this glass, which a learned potential quenched from the melt. r²SCAN in the DFT code relaxed the atoms without spin, in a cell whose volume the potential had set, and HSE06 was run on the result. A gap lies between a cell's highest filled and lowest empty levels at Γ, so tail and defect states count. The formation energy is from the elements' crystals and O₂ and N₂ molecules, with no correction. The quench is many orders of magnitude faster than any real melt's, and the glass has no hydrogen or pores, so a deposited film may be denser or lighter. This composition may crystallise or unmix when it is really melted.", "check_against_measurements": "None of these values has been checked against measurements.", "atoms_in_the_cell": {"Al": 15, "O": 50, "Si": 4, "Y": 13}, "shows_crystalline_order": false, "formation_energy_ev_per_atom": -3.393, "r2scan_gap_ev": 4.47, "hse06_gap_ev": 5.506, "relaxation": {"converged": true, "steps": 5, "energy_change_ev": -0.06, "largest_force_left_ev_per_angstrom": 0.056}, "structure_from_the_learned_potential": {"cubic_cell_side_angstrom": 10.181, "positions_angstrom": {"Al": [[2.103, 7.497, 1.518], [4.867, 4.909, 0.245], [3.231, 0.854, 5.749], [1.576, 9.606, 3.577], [2.563, 4.592, 2.241], [0.641, 0.118, 6.713], [4.46, 3.669, 5.911], [7.234, 4.628, 9.083], [8.003, 6.972, 0.737], [5.642, 1.126, 7.626], [5.326, 8.945, 4.595], [6.47, 9.253, 9.668], [0.19, 4.913, 0.119], [2.525, 5.439, 8.388], [5.526, 1.741, 3.682]], "O": [[7.822, 5.346, 4.193], [7.752, 8.05, 7.002], [6.942, 0.516, 6.629], [8.612, 5.695, 9.824], [8.899, 0.859, 0.967], [8.11, 3.018, 9.055], [0.563, 3.218, 9.479], [5.729, 5.671, 9.069], [9.777, 1.061, 8.208], [7.561, 5.157, 7.289], [5.839, 3.244, 4.613], [5.081, 7.772, 3.267], [9.703, 3.458, 7.008], [1.824, 7.866, 3.246], [3.342, 2.54, 5.086], [0.439, 6.103, 5.669], [4.5, 8.088, 5.809], [1.036, 9.064, 7.914], [3.178, 6.906, 7.742], [5.13, 2.818, 7.356], [3.811, 7.708, 0.935], [1.973, 9.802, 5.3], [8.928, 7.441, 2.149], [8.046, 8.44, 9.866], [4.727, 1.923, 2.078], [9.695, 4.278, 1.653], [9.738, 3.287, 4.222], [6.329, 6.666, 1.359], [3.094, 1.146, 0.054], [3.352, 4.42, 9.608], [6.243, 0.762, 9.258], [4.245, 5.02, 1.943], [7.113, 9.027, 4.653], [2.2, 2.853, 1.936], [6.058, 9.257, 1.263], [5.281, 8.447, 8.762], [6.308, 3.908, 0.42], [1.43, 8.603, 0.368], [3.959, 0.51, 7.412], [0.847, 5.765, 8.827], [1.683, 1.602, 6.768], [0.045, 0.165, 3.21], [9.352, 9.848, 5.839], [7.137, 1.357, 3.023], [2.066, 4.986, 3.882], [2.661, 0.344, 2.572], [4.725, 0.417, 4.595], [1.539, 5.785, 1.303], [4.669, 5.412, 5.477], [2.752, 4.299, 7.025]], "Si": [[5.248, 7.887, 1.653], [3.193, 1.525, 1.64], [7.83, 9.429, 6.119], [9.581, 2.663, 8.435]], "Y": [[10.132, 2.253, 2.312], [1.299, 3.536, 5.529], [9.949, 9.626, 9.715], [3.094, 8.833, 8.871], [5.785, 5.437, 3.533], [8.289, 9.595, 2.78], [6.89, 1.925, 0.804], [9.875, 5.733, 3.399], [2.896, 2.454, 8.503], [7.946, 3.673, 5.544], [9.388, 6.427, 7.413], [5.645, 6.861, 7.27], [2.684, 6.776, 5.374]]}}, "structure_relaxed_by_dft": {"cubic_cell_side_angstrom": 10.181, "positions_angstrom": {"Al": [[2.095, 7.499, 1.51], [4.874, 4.911, 0.259], [3.225, 0.864, 5.749], [1.592, 9.608, 3.575], [2.568, 4.594, 2.241], [0.616, 0.155, 6.723], [4.463, 3.675, 5.917], [7.222, 4.614, 9.078], [8.002, 6.969, 0.733], [5.641, 1.115, 7.617], [5.311, 8.954, 4.596], [6.453, 9.24, 9.657], [0.185, 4.913, 0.112], [2.533, 5.435, 8.393], [5.532, 1.746, 3.69]], "O": [[7.832, 5.353, 4.229], [7.758, 8.046, 6.989], [6.931, 0.497, 6.627], [8.606, 5.69, 9.819], [8.892, 0.861, 0.983], [8.094, 3.011, 9.05], [0.54, 3.209, 9.497], [5.715, 5.646, 9.056], [9.746, 1.071, 8.195], [7.545, 5.15, 7.283], [5.854, 3.263, 4.611], [5.07, 7.778, 3.265], [9.705, 3.478, 7.021], [1.824, 7.864, 3.245], [3.344, 2.549, 5.096], [0.458, 6.073, 5.675], [4.488, 8.098, 5.807], [1.035, 9.11, 7.917], [3.177, 6.904, 7.734], [5.156, 2.815, 7.348], [3.806, 7.682, 0.932], [1.972, 9.816, 5.292], [8.924, 7.435, 2.147], [8.035, 8.433, 9.861], [4.735, 1.937, 2.086], [9.689, 4.292, 1.656], [9.75, 3.299, 4.215], [6.322, 6.662, 1.354], [3.116, 1.154, 0.066], [3.348, 4.427, 9.628], [6.245, 0.751, 9.25], [4.254, 4.985, 1.959], [7.105, 9.014, 4.648], [2.199, 2.848, 1.95], [6.036, 9.253, 1.247], [5.276, 8.443, 8.733], [6.323, 3.914, 0.445], [1.43, 8.596, 0.351], [3.942, 0.522, 7.423], [0.849, 5.758, 8.825], [1.671, 1.617, 6.765], [0.065, 0.171, 3.207], [9.34, 9.864, 5.824], [7.135, 1.346, 3.029], [2.062, 5.001, 3.878], [2.682, 0.335, 2.568], [4.735, 0.432, 4.615], [1.542, 5.787, 1.308], [4.674, 5.421, 5.472], [2.782, 4.298, 7.038]], "Si": [[5.244, 7.884, 1.651], [3.208, 1.529, 1.649], [7.822, 9.421, 6.108], [9.567, 2.669, 8.439]], "Y": [[10.142, 2.264, 2.294], [1.302, 3.554, 5.557], [9.925, 9.632, 9.709], [3.082, 8.832, 8.856], [5.805, 5.422, 3.537], [8.317, 9.608, 2.798], [6.877, 1.911, 0.802], [9.884, 5.719, 3.403], [2.914, 2.45, 8.498], [7.956, 3.65, 5.544], [9.39, 6.401, 7.4], [5.661, 6.851, 7.259], [2.702, 6.778, 5.357]]}}, "run_times": ["a learned potential's quench at 7 K/ps in LAMMPS, 4 melts to a run, 4 runs (402 atoms): 3,063 to 4,642 s each on 4 vCPUs (AMD EPYC).", "a learned potential's quench of 6 small cells in LAMMPS (82 atoms): 174 s on 4 vCPUs (AMD EPYC).", "r²SCAN relaxation, 6 runs (79 to 82 atoms): 22 to 71 s each on 16 vCPUs (AMD EPYC, Intel Xeon).", "r²SCAN single point, 6 runs (79 to 82 atoms): 6 to 9 s each on 16 vCPUs (AMD EPYC, Intel Xeon).", "HSE06 single point, 6 runs (79 to 82 atoms): 18 to 41 s each on 16 vCPUs (AMD EPYC, Intel Xeon)."]}